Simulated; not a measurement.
{"material": "Pm-3m Sc₃InN(111) on P-3m1 SrMg₂Bi₂(0001)", "family": "metals on semiconductors and insulators", "design": {"substrate": "SrMg2Bi2", "film": "Sc3InN", "fit": 1}, "method": "One abrupt interface between two stoichiometric slabs in vacuum, at 0 K, with the film strained to the substrate. Indices are on the axes of each space group's standard setting. Each crystal was relaxed beforehand in r²SCAN+rVV10 in VASP. The learned potential PET-MAD ranked its faces and endings, and with D3 chose the arrangement, and but for magnetic metals and some other magnets set the film's thinning and inner displacements and each slab's far face, which DFT holds as they are. r²SCAN+rVV10 in our DFT code (PAW, 480 eV, dipole correction) relaxed up to 6 Å on each side of the interface, and the same atoms of each slab alone, for up to three pairs of endings. The values are those of the pair with the highest work of separation less the cost of its two cuts, which is the potential's less what the bare slabs gain in DFT. Band edges are those of the unstrained bulk crystals in HSE06, plus any spin–orbit shift, lined up by the atoms' potentials in each slab's middle, and followed to the interface along any field there. The spin–orbit shifts of SrMg₂Bi₂ are HSE06's own, on that build. They're how far the whole zone's edges move, against the mean potential, when the coupling is turned on.", "check_against_measurements": {"summary": "The barriers were compared with published measurements on 249 pairs, whatever face was measured and with a pair's two barriers related by its measured gap, and were 0.45 eV off for electrons and 0.53 for holes (root mean square), with the largest misses on wide gaps. Their differences between two substrates under one metal beat predicting none, though for electrons only narrowly without the gaps of over 5 eV, but those between two metals on one substrate didn't: they were 0.44 eV off against 0.38, though 70% of those measured at 0.2 eV or more had the right sign. The works were compared with those of 62 pairs, mostly from liquid drops on ceramics or glass and then raised by 28% (the median by which the solid metals' calculated surface energies exceed their liquids' measured surface tensions), and were 0.76 J/m² too high on average, most of all on nitrides, SiC and diamond, and their differences were worse than predicting none (1.04 against 0.54 J/m²). The dipole is unchecked. Where two metals' barriers were calculated to differ by 0.65 eV or more, the measured difference was typically a third of that, so a ranking of metals is the calculation's, and may not hold in real contacts. The 25 electron barriers that were calculated at 0.6 eV or less, with 1.5 eV or more for holes, were 0.5 eV too low on average. About a fifth of the library was added after this comparison: most of its magnets, ordered alloys and semimetals, every crystal of over 24 atoms, and those with Pr, Nd or a noble gas. Eleven electron barriers with those metals, seven of them Cr's, were then 0.77 eV off, or 0.43 without Cr on BN, which was 2.2 eV too low. Three more were stopped unfinished.", "properties": {"electron barrier": {"bar": "missed, with an error in a change of substrate of 0.63 eV, against a bar of 0.40 and 1.31 for predicting no change", "least_change_taken_as_resolved": "0.65 eV"}, "hole barrier": {"bar": "missed, with an error in a change of substrate of 0.80 eV, against a bar of 0.40 and 1.71 for predicting no change", "least_change_taken_as_resolved": "0.8 eV"}}, "failed": {"a barrier's change between two metals on one substrate": "an error of 0.44 eV, against a bar of 0.40 and 0.38 for predicting no change", "work of separation": "an error in a change of 1.04 J/m², against a bar of 0.45 and 0.54 for predicting no change"}}, "known_limit": "Against measurements of liquid metals on crystals with a gap, this method's works of separation did worse than predicting no change. They are those of ideal, clean faces, and can be many times the measured ones, above all on diamond, SiC and nitrides.", "warnings": ["Nothing tests how far the two crystals would react in time, or whether this interface could be grown. Other faces, endings or oxygen contents can give very different values."], "caution": "Some of these results are doubtful; see the notes after them.", "substrate": {"formula": "SrMg2Bi2", "space_group": "P-3m1", "lattice_lengths_A": [4.796, 4.796, 7.939], "face": "(0001)", "cells_in_the_ending": 1, "outer_planes_before_relaxing": "Mg, Bi at 1.0 Å, Sr at 3.0 Å", "on_the_relaxed_bare_face": "each element's outermost atom lies at a depth of 0.0 Å for Mg, 0.6 Å for Bi and 2.7 Å for Sr", "hse06_gap_eV": 0.48, "r2scan_rvv10_gap_without_spin_orbit_coupling_eV": 1.14, "spin_orbit_coupling_included": true, "bare_ionisation_energy_eV": 3.39, "bare_electron_affinity_eV": 2.91}, "film": {"formula": "Sc3InN", "space_group": "Pm-3m", "lattice_lengths_A": [4.453, 4.453, 4.453], "face": "(111)", "cells_in_the_ending": 1, "outer_planes_before_relaxing": "N, Sc₃In at 1.3 Å, N at 2.6 Å", "on_the_relaxed_bare_face": "each element's outermost atom lies at a depth of 0.0 Å for N, 0.8 Å for Sc and 0.9 Å for In", "note": "The lattice lengths are the unstrained crystal's, and the bare levels the strained film's.", "bare_work_function_eV": 4.46}, "fit": "4 cells of Sc₃InN(111) on 7 of SrMg₂Bi₂(0001), with [01-1] along [5-4-10], in 139.4 Å² and 205 atoms; the film is strained by +0.7% and +0.7% in the plane and −0.2% along its normal", "values": {"electron_barrier_eV": 0.47, "hole_barrier_eV": 0.01, "work_of_separation_J_per_m2": 1.31, "shortest_distance_across_A": 2.05, "interface_dipole_eV": 1.09}, "standard_errors": {"work_of_separation_J_per_m2": 0.03, "electron_barrier_eV": 0.1, "hole_barrier_eV": 0.1, "interface_dipole_eV": 0.11, "shortest_distance_across_A": 0.37}, "definitions": {"electron_barrier_eV": "The substrate's conduction edge less the Fermi level.", "hole_barrier_eV": "The Fermi level less the substrate's valence edge.", "work_of_separation_J_per_m2": "The energy to part the interface into two relaxed slabs, with the film still strained.", "shortest_distance_across_A": "The shortest distance between an atom of the substrate and one of the film.", "interface_dipole_eV": "How far joining raises the film's levels against the substrate's, from where a common vacuum level puts them.", "standard_errors": "Rough allowances for tied endings, a field in a slab, charge in r²SCAN's bands or a semimetal's gap on the k-mesh. They aren't statistical, and leave out the method's own error."}, "search": ["the learned potential PET-MAD, with D3's dispersion, relaxed 32 placings of 2 pairs of endings, and has a work of separation of 1.28 J/m² for this one", "SrMg₂Bi₂ ends, before relaxing and in one cell of its face, in Mg, Bi at 1.0 Å, Sr at 3.0 Å", "Sc₃InN ends, before relaxing and in one cell of its face, in N, Sc₃In at 1.3 Å, N at 2.6 Å"], "other_endings": ["in the same DFT with Sc₃InN ending in Sc₃In, N at 1.3 Å, Sc₃In at 2.6 Å, which ranks 0.02 J/m² behind: electron barrier 0.27 eV, hole barrier 0.21 eV, dipole +0.87 eV and work of separation 1.26 J/m², with a bare work function of 4.04 eV for Sc₃InN and In–Mg nearest across (its joined cell's furthest atom, of Mg, moved 0.96 Å)", "another pair of endings ties with the first, in this ranking or in the potential's alone, so its values could have come first"], "bonding": "shortest distance across 2.05 Å (N–Mg, the film's atom first); contacts within 1.17 times their covalent radii and 0.7 Å of both atoms' shortest: N–Mg 2.2 per nm² at 2.05 Å, In–Mg 2.2 per nm² at 2.83–2.84 Å, Sc–Bi 4.3 per nm² at 3.11–3.44 Å, Sc–Mg 4.3 per nm² at 3.21–3.38 Å", "structure": {"cell_A": [[-2.398, 12.46, 0.0], [-9.592, -8.307, 0.0], [0.0, 0.0, 48.0]], "symbols": "Mg Bi Sr Bi Mg Mg Bi Sr Bi Mg Mg Bi Sr Bi Mg Mg Bi Sr Bi Mg Mg Bi Sr Bi Mg Mg Bi Sr Bi Mg Mg Bi Sr Bi Mg Mg Bi Sr Bi Mg Mg Bi Sr Bi Mg Mg Bi Sr Bi Mg Mg Bi Sr Bi Mg Mg Bi Sr Bi Mg Mg Bi Sr Bi Mg Mg Bi Sr Bi Mg Mg Bi Sr Bi Mg Mg Bi Sr Bi Mg Mg Bi Sr Bi Mg Mg Bi Sr Bi Mg Mg Bi Sr Bi Mg Mg Bi Sr Bi Mg Mg Bi Sr Bi Mg Sc Sc Sc In N Sc Sc Sc In N Sc Sc Sc In N Sc Sc Sc In N Sc Sc Sc In N Sc Sc Sc In N Sc Sc Sc In N Sc Sc Sc In N Sc Sc Sc In N Sc Sc Sc In N Sc Sc Sc In N Sc Sc Sc In N Sc Sc Sc In N Sc Sc Sc In N Sc Sc Sc In N Sc Sc Sc In N Sc Sc Sc In N Sc Sc Sc In N Sc Sc Sc In N Sc Sc Sc In N", "substrate_atoms": 105, "positions_from_the_learned_potential_A": [[-4.8, -2.77, 6.75], [-7.19, -1.38, 7.32], [-7.19, -4.15, 9.45], [-4.8, -2.77, 11.48], [-7.19, -1.38, 12.44], [-4.8, -2.77, 14.43], [-7.19, -1.38, 15.39], [-7.19, -4.15, 17.4], [-4.8, -2.77, 19.42], [-7.19, -1.38, 20.38], [-4.8, -2.77, 22.37], [-7.19, -1.38, 23.33], [-7.22, -4.19, 25.39], [-4.61, -2.88, 26.93], [-6.86, -1.87, 28.23], [-7.2, 1.39, 6.75], [-9.59, 2.77, 7.32], [-9.59, 0.0, 9.45], [-7.19, 1.38, 11.48], [-9.59, 2.77, 12.44], [-7.19, 1.38, 14.43], [-9.59, 2.77, 15.39], [-9.59, -0.0, 17.4], [-7.19, 1.38, 19.42], [-9.59, 2.77, 20.38], [-7.19, 1.38, 22.37], [-9.59, 2.77, 23.33], [-9.56, -0.01, 25.38], [-7.65, 1.06, 28.11], [-10.05, 3.05, 28.46], [-2.4, 1.39, 6.75], [-4.8, 2.77, 7.32], [-4.79, 0.0, 9.45], [-2.4, 1.38, 11.48], [-4.8, 2.77, 12.44], [-2.4, 1.38, 14.43], [-4.8, 2.77, 15.39], [-4.8, -0.0, 17.4], [-2.4, 1.38, 19.42], [-4.8, 2.77, 20.38], [-2.4, 1.38, 22.37], [-4.8, 2.77, 23.33], [-4.88, -0.08, 25.21], [-2.61, 1.27, 26.94], [-4.84, 2.26, 28.47], [-4.8, 5.54, 6.75], [-7.19, 6.92, 7.32], [-7.19, 4.16, 9.45], [-4.8, 5.54, 11.48], [-7.19, 6.92, 12.44], [-4.8, 5.54, 14.43], [-7.19, 6.92, 15.39], [-7.19, 4.15, 17.4], [-4.8, 5.54, 19.42], [-7.19, 6.92, 20.38], [-4.8, 5.54, 22.37], [-7.19, 6.92, 23.33], [-7.21, 4.16, 25.58], [-4.31, 5.33, 28.09], [-6.74, 7.15, 28.47], [-9.59, 5.54, 6.75], [-9.59, -5.54, 7.32], [-11.99, 4.16, 9.45], [-9.59, 5.54, 11.48], [-9.59, -5.54, 12.44], [-9.59, 5.54, 14.43], [-9.59, -5.54, 15.39], [0.0, 0.0, 17.4], [-9.59, 5.54, 19.42], [-9.59, -5.54, 20.38], [-9.59, 5.54, 22.37], [-9.59, -5.54, 23.33], [-9.61, -8.18, 25.24], [-9.67, 6.05, 28.08], [-0.6, 2.72, 28.22], [-9.59, -2.77, 6.75], [-2.4, 6.92, 7.32], [-2.39, 4.16, 9.45], [-9.59, -2.77, 11.48], [-2.4, 6.92, 12.44], [-9.59, -2.77, 14.43], [-2.4, 6.92, 15.39], [-2.4, 4.15, 17.4], [-9.59, -2.77, 19.42], [-2.4, 6.92, 20.38], [-9.59, -2.77, 22.37], [-2.4, 6.92, 23.33], [-2.42, 4.18, 25.38], [-9.6, -2.76, 27.62], [-2.16, 7.47, 28.22], [-2.4, 9.69, 6.75], [-2.4, -1.38, 7.32], [-4.79, 8.31, 9.45], [-2.4, 9.69, 11.48], [-2.4, -1.38, 12.44], [-2.4, 9.69, 14.43], [-2.4, -1.38, 15.39], [-4.8, 8.31, 17.4], [-2.4, 9.69, 19.42], [-2.4, -1.38, 20.38], [-2.4, 9.69, 22.37], [-2.4, -1.38, 23.33], [-4.7, 8.25, 25.23], [-2.41, 9.91, 26.9], [-2.4, -1.4, 28.03], [-7.85, 7.27, 41.16], [-4.76, 6.19, 41.16], [-5.38, 9.41, 41.17], [-2.4, 8.32, 41.25], [-3.6, 4.85, 39.91], [-10.2, 0.36, 38.63], [-3.6, 9.7, 38.63], [-3.01, 6.58, 38.63], [-6.0, 7.62, 38.67], [-2.4, 8.31, 37.36], [-4.2, 7.97, 36.09], [-10.8, -1.38, 36.09], [-6.6, 5.89, 36.09], [-3.6, 4.85, 36.09], [-6.0, 7.63, 34.83], [-7.82, 7.26, 33.54], [-4.83, 6.24, 33.55], [-5.39, 9.37, 33.48], [-2.4, 8.31, 33.57], [-3.63, 4.85, 32.28], [-10.16, 0.37, 30.88], [-3.57, 9.73, 30.74], [-3.09, 6.61, 31.0], [-6.06, 7.65, 31.17], [-2.35, 8.22, 30.1], [-1.86, 5.19, 41.16], [-8.36, -4.19, 41.16], [-8.98, -0.97, 41.17], [-6.0, -2.06, 41.25], [-7.2, -5.53, 39.91], [-4.2, -1.72, 38.63], [-7.2, -0.69, 38.63], [-6.6, -3.8, 38.63], [-9.6, -2.76, 38.67], [-6.0, -2.07, 37.36], [-7.8, -2.41, 36.09], [-4.8, -3.45, 36.09], [-10.2, -4.49, 36.09], [-7.2, -5.53, 36.09], [-9.6, -2.76, 34.79], [-1.82, 5.2, 33.5], [-8.4, -4.15, 33.5], [-9.0, -1.03, 33.49], [-6.01, -2.07, 33.58], [-7.19, -5.56, 32.28], [-4.18, -1.77, 30.72], [-7.12, -0.62, 31.0], [-6.6, -3.83, 30.92], [-9.6, -2.76, 30.96], [-6.11, -2.07, 30.11], [-6.66, 1.04, 41.16], [-3.56, -0.04, 41.16], [-4.18, 3.18, 41.17], [-1.2, 2.09, 41.25], [-2.4, -1.38, 39.91], [-9.0, -5.87, 38.63], [-2.4, 3.47, 38.63], [-1.81, 0.35, 38.63], [-4.8, 1.39, 38.67], [-1.2, 2.08, 37.36], [-3.0, 1.74, 36.09], [-9.6, -7.61, 36.09], [-5.4, -0.34, 36.09], [-2.4, -1.38, 36.09], [-4.8, 1.39, 34.83], [-6.6, 1.07, 33.55], [-3.6, -0.01, 33.47], [-4.21, 3.14, 33.54], [-1.21, 2.09, 33.58], [-2.41, -1.38, 32.19], [-8.98, -5.97, 30.99], [-2.44, 3.49, 30.91], [-1.86, 0.36, 30.71], [-4.75, 1.42, 31.17], [-1.16, 2.18, 30.1], [-3.06, 11.42, 41.16], [-9.56, 2.04, 41.16], [-10.18, 5.26, 41.17], [-7.2, 4.16, 41.25], [-8.4, 0.7, 39.91], [-5.4, 4.51, 38.63], [-8.4, 5.54, 38.63], [-7.8, 2.43, 38.63], [-10.8, 3.47, 38.67], [-7.2, 4.16, 37.36], [-9.0, 3.82, 36.09], [-6.0, 2.78, 36.09], [-11.4, 1.74, 36.09], [-8.4, 0.7, 36.09], [-10.81, 3.46, 34.83], [-3.03, 11.44, 33.47], [-9.58, 2.07, 33.54], [-10.18, 5.18, 33.55], [-7.2, 4.16, 33.59], [-8.39, 0.71, 32.28], [-5.44, 4.59, 30.84], [-8.45, 5.48, 30.85], [-7.71, 2.43, 30.85], [-10.8, 3.4, 31.17], [-7.2, 4.16, 30.12]], "relaxed_positions_A": [[-4.8, -2.77, 6.75], [-7.19, -1.38, 7.32], [-7.19, -4.15, 9.45], [-4.8, -2.77, 11.48], [-7.19, -1.38, 12.44], [-4.8, -2.77, 14.43], [-7.19, -1.38, 15.39], [-7.19, -4.15, 17.4], [-4.8, -2.77, 19.42], [-7.19, -1.38, 20.38], [-4.8, -2.77, 22.37], [-7.19, -1.38, 23.33], [-7.22, -4.16, 25.37], [-4.61, -2.88, 26.95], [-6.87, -1.83, 28.21], [-7.2, 1.39, 6.75], [-9.59, 2.77, 7.32], [-9.59, 0.0, 9.45], [-7.19, 1.38, 11.48], [-9.59, 2.77, 12.44], [-7.19, 1.38, 14.43], [-9.59, 2.77, 15.39], [-9.59, 0.0, 17.4], [-7.19, 1.38, 19.42], [-9.59, 2.77, 20.38], [-7.19, 1.38, 22.37], [-9.59, 2.77, 23.33], [-9.57, -0.02, 25.37], [-7.62, 1.1, 28.08], [-9.99, 3.04, 28.46], [-2.4, 1.39, 6.75], [-4.8, 2.77, 7.32], [-4.79, 0.0, 9.45], [-2.4, 1.38, 11.48], [-4.8, 2.77, 12.44], [-2.4, 1.38, 14.43], [-4.8, 2.77, 15.39], [-4.8, 0.0, 17.4], [-2.4, 1.38, 19.42], [-4.8, 2.77, 20.38], [-2.4, 1.38, 22.37], [-4.8, 2.77, 23.33], [-4.86, -0.09, 25.22], [-2.59, 1.27, 26.96], [-4.85, 2.3, 28.46], [-4.8, 5.54, 6.75], [-7.19, 6.92, 7.32], [-7.19, 4.16, 9.45], [-4.8, 5.54, 11.48], [-7.19, 6.92, 12.44], [-4.8, 5.54, 14.43], [-7.19, 6.92, 15.39], [-7.19, 4.15, 17.4], [-4.8, 5.54, 19.42], [-7.19, 6.92, 20.38], [-4.8, 5.54, 22.37], [-7.19, 6.92, 23.33], [-7.2, 4.16, 25.59], [-4.36, 5.32, 28.07], [-6.77, 7.12, 28.46], [-9.59, 5.54, 6.75], [-9.59, -5.54, 7.32], [-11.99, 4.16, 9.45], [-9.59, 5.54, 11.48], [-9.59, -5.54, 12.44], [-9.59, 5.54, 14.43], [-9.59, -5.54, 15.39], [0.0, 0.0, 17.4], [-9.59, 5.54, 19.42], [-9.59, -5.54, 20.38], [-9.59, 5.54, 22.37], [-9.59, -5.54, 23.33], [-9.63, -8.2, 25.22], [-9.64, 6.03, 28.06], [-0.56, 2.71, 28.21], [-9.59, -2.77, 6.75], [-2.4, 6.92, 7.32], [-2.39, 4.16, 9.45], [-9.59, -2.77, 11.48], [-2.4, 6.92, 12.44], [-9.59, -2.77, 14.43], [-2.4, 6.92, 15.39], [-2.4, 4.15, 17.4], [-9.59, -2.77, 19.42], [-2.4, 6.92, 20.38], [-9.59, -2.77, 22.37], [-2.4, 6.92, 23.33], [-2.4, 4.17, 25.37], [-9.6, -2.77, 27.61], [-2.19, 7.43, 28.21], [-2.4, 9.69, 6.75], [-2.4, -1.38, 7.32], [-4.79, 8.31, 9.45], [-2.4, 9.69, 11.48], [-2.4, -1.38, 12.44], [-2.4, 9.69, 14.43], [-2.4, -1.38, 15.39], [-4.8, 8.31, 17.4], [-2.4, 9.69, 19.42], [-2.4, -1.38, 20.38], [-2.4, 9.69, 22.37], [-2.4, -1.38, 23.33], [-4.7, 8.29, 25.22], [-2.4, 9.91, 26.94], [-2.4, -1.39, 28.1], [-7.86, 7.27, 41.18], [-4.76, 6.19, 41.18], [-5.38, 9.41, 41.18], [-2.4, 8.32, 41.27], [-3.6, 4.85, 39.93], [-10.2, 0.36, 38.65], [-3.6, 9.7, 38.65], [-3.01, 6.58, 38.65], [-6.0, 7.62, 38.68], [-2.41, 8.31, 37.38], [-4.21, 7.97, 36.11], [-10.8, -1.38, 36.11], [-6.6, 5.89, 36.11], [-3.61, 4.85, 36.11], [-6.01, 7.63, 34.84], [-7.82, 7.27, 33.55], [-4.82, 6.23, 33.55], [-5.4, 9.36, 33.49], [-2.41, 8.31, 33.57], [-3.63, 4.84, 32.27], [-10.18, 0.37, 30.89], [-3.58, 9.75, 30.77], [-3.08, 6.6, 30.99], [-6.04, 7.65, 31.15], [-2.37, 8.22, 30.1], [-1.86, 5.19, 41.18], [-8.36, -4.19, 41.18], [-8.98, -0.97, 41.18], [-6.0, -2.07, 41.27], [-7.2, -5.53, 39.93], [-4.2, -1.72, 38.65], [-7.2, -0.69, 38.65], [-6.61, -3.8, 38.65], [-9.6, -2.76, 38.68], [-6.0, -2.07, 37.38], [-7.8, -2.41, 36.11], [-4.8, -3.45, 36.11], [-10.2, -4.49, 36.11], [-7.2, -5.53, 36.11], [-9.6, -2.76, 34.82], [-1.8, 5.2, 33.51], [-8.4, -4.14, 33.51], [-9.0, -1.03, 33.51], [-6.0, -2.07, 33.57], [-7.18, -5.55, 32.27], [-4.17, -1.78, 30.75], [-7.15, -0.63, 30.99], [-6.6, -3.82, 30.9], [-9.6, -2.76, 31.01], [-6.1, -2.06, 30.1], [-6.66, 1.04, 41.18], [-3.57, -0.04, 41.18], [-4.18, 3.18, 41.18], [-1.2, 2.09, 41.27], [-2.4, -1.38, 39.93], [-9.0, -5.87, 38.65], [-2.4, 3.47, 38.65], [-1.81, 0.35, 38.65], [-4.8, 1.39, 38.68], [-1.21, 2.08, 37.38], [-3.01, 1.74, 36.11], [-9.6, -7.61, 36.11], [-5.4, -0.34, 36.11], [-2.41, -1.38, 36.11], [-4.8, 1.39, 34.84], [-6.6, 1.06, 33.55], [-3.6, -0.0, 33.49], [-4.2, 3.14, 33.55], [-1.21, 2.08, 33.57], [-2.41, -1.38, 32.24], [-8.98, -5.95, 30.99], [-2.43, 3.48, 30.9], [-1.87, 0.35, 30.75], [-4.76, 1.41, 31.15], [-1.15, 2.16, 30.1], [-3.06, 11.42, 41.18], [-9.56, 2.04, 41.18], [-10.18, 5.26, 41.18], [-7.2, 4.16, 41.27], [-8.4, 0.7, 39.93], [-5.4, 4.51, 38.65], [-8.4, 5.54, 38.65], [-7.8, 2.43, 38.65], [-10.8, 3.47, 38.68], [-7.2, 4.16, 37.38], [-9.0, 3.82, 36.11], [-6.0, 2.78, 36.11], [-11.4, 1.74, 36.11], [-8.4, 0.7, 36.11], [-10.81, 3.46, 34.84], [-3.02, 11.43, 33.49], [-9.59, 2.07, 33.55], [-10.19, 5.19, 33.55], [-7.2, 4.16, 33.59], [-8.4, 0.73, 32.27], [-5.44, 4.58, 30.89], [-8.45, 5.48, 30.89], [-7.73, 2.42, 30.89], [-10.81, 3.42, 31.15], [-7.2, 4.16, 30.17]], "largest_force_eV_per_A": 0.023}, "notes_on_the_results": {"warnings": ["The comparison with measurements had no search of the whole zone, and took every spin–orbit shift from r²SCAN, so it doesn't test how the edges of SrMg₂Bi₂ are found here."]}, "run_times": ["structure search with the learned potential PET-MAD and D3 (205 atoms): 293 s on 16 vCPUs (AMD EPYC).", "r²SCAN+rVV10 potentials and edges of a bulk crystal in our DFT code (5 atoms): 5 s on 16 vCPUs (AMD EPYC).", "HSE06 band edges of a bulk crystal in our DFT code (5 atoms): 10 s on 16 vCPUs (AMD EPYC).", "r²SCAN+rVV10 relaxation of a slab in our DFT code, 5 runs (100 to 205 atoms): 84 to 1,090 s each on 16 vCPUs (AMD EPYC, Intel Xeon).", "r²SCAN+rVV10 single point of a slab in our DFT code, 2 runs (205 atoms): 684 to 956 s each on 60 vCPUs (Intel Xeon).", "r²SCAN+rVV10 single point of a slab in our DFT code, 3 runs (100 to 105 atoms): 83 to 226 s each on 16 vCPUs (AMD EPYC).", "HSE06 band edges of SrMg₂Bi₂, at listed points and over the zone, in our DFT code (5 atoms): 22 s on 16 vCPUs (Intel Xeon).", "HSE06 band edges of SrMg₂Bi₂ over the zone, without and with spin–orbit coupling, each started from r²SCAN, in our DFT code (5 atoms): 219 s on 16 vCPUs (Intel Xeon)."]}